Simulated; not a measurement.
{"formula": "AlTiNbO6", "space_group": "P4_2nm", "property": "infrared spectrum", "method": {"name": "r²SCAN, from the harmonic vibrations at Γ and the Born charges", "program": "dft", "known_error": "In our tests of r²SCAN on 200 measured infrared and Raman lines of 41 crystals, half of the frequencies were within 1.6% and nine in ten within 7%, soft ones worst, but no intensity was compared with a measurement."}, "notes": ["By symmetry, the optical modes are 3B1 + 9B2, seen in Raman spectra alone; 8A1 + 14E, seen in both Raman and infrared spectra; and 3A2, seen in neither.", "Only a few kinds of bond are examined in naming a mode's motion, so it may also stretch others.", "The lines are at their harmonic, transverse frequencies, and a negative one is imaginary. Stability away from Γ wasn't calculated. Intensities are areas, averaged over directions and for a mole of the formula as it's written. A relative one has the largest as 100, and is null where symmetry forbids the line. Brackets give the direction of the field that is absorbed. Only the main shares of the kinetic energy are given.", "The remaining notes are on the crystal's structure and ground state.", "The gap in r²SCAN is typically 20 to 30% too narrow, by our tests."], "caution": "Some of these results are doubtful; see the notes after them.", "values": {"infrared_active_lines": 22, "strongest_line_cm-1": null, "as_calculated_for_the_unstable_structure": {"strongest_line_cm-1": 229, "its_intensity_km_per_mol": 5519, "total_intensity_km_per_mol": 16812, "highest_polar_longitudinal_frequency_cm-1": 827, "lines": [{"frequency_cm-1": -92, "symmetry": "E (⊥ c)", "relative_intensity": 1, "raman_active": true, "kinetic_energy": "Nb 60%, Ti 39%"}, {"frequency_cm-1": 155, "symmetry": "B1", "relative_intensity": null, "raman_active": true, "kinetic_energy": "O 100%"}, {"frequency_cm-1": 170, "symmetry": "E (⊥ c)", "relative_intensity": 78, "raman_active": true, "kinetic_energy": "O 44%, Ti 21%, Al 19%"}, {"frequency_cm-1": 183, "symmetry": "B2", "relative_intensity": null, "raman_active": true, "kinetic_energy": "Nb 56%, Ti 25%"}, {"frequency_cm-1": 203, "symmetry": "E (⊥ c)", "relative_intensity": 40, "raman_active": true, "kinetic_energy": "O 29%, Ti 26%, Nb 26%"}, {"frequency_cm-1": 223, "symmetry": "A2", "relative_intensity": null, "raman_active": false, "kinetic_energy": "O 100%"}, {"frequency_cm-1": 229, "symmetry": "A1 (∥ c)", "relative_intensity": 100, "raman_active": true, "kinetic_energy": "O 62%, Nb 20%, Ti 18%", "motion": "stretches Ti–O"}, {"frequency_cm-1": 260, "symmetry": "A2", "relative_intensity": null, "raman_active": false, "kinetic_energy": "O 100%"}, {"frequency_cm-1": 270, "symmetry": "E (⊥ c)", "relative_intensity": 6, "raman_active": true, "kinetic_energy": "O 41%, Ti 40%, Nb 18%"}, {"frequency_cm-1": 299, "symmetry": "E (⊥ c)", "relative_intensity": 0, "raman_active": true, "kinetic_energy": "O 73%"}, {"frequency_cm-1": 330, "symmetry": "B2", "relative_intensity": null, "raman_active": true, "kinetic_energy": "Ti 35%, O 32%, Nb 26%"}, {"frequency_cm-1": 331, "symmetry": "E (⊥ c)", "relative_intensity": 3, "raman_active": true, "kinetic_energy": "O 72%"}, {"frequency_cm-1": 352, "symmetry": "E (⊥ c)", "relative_intensity": 13, "raman_active": true, "kinetic_energy": "Al 73%, O 24%", "motion": "stretches Al–O"}, {"frequency_cm-1": 378, "symmetry": "E (⊥ c)", "relative_intensity": 0, "raman_active": true, "kinetic_energy": "O 68%, Al 20%"}, {"frequency_cm-1": 385, "symmetry": "A1 (∥ c)", "relative_intensity": 1, "raman_active": true, "kinetic_energy": "Ti 52%, Nb 42%"}, {"frequency_cm-1": 385, "symmetry": "B1", "relative_intensity": null, "raman_active": true, "kinetic_energy": "O 100%"}, {"frequency_cm-1": 397, "symmetry": "E (⊥ c)", "relative_intensity": 2, "raman_active": true, "kinetic_energy": "O 67%, Al 22%"}, {"frequency_cm-1": 406, "symmetry": "B1", "relative_intensity": null, "raman_active": true, "kinetic_energy": "O 100%"}, {"frequency_cm-1": 411, "symmetry": "B2", "relative_intensity": null, "raman_active": true, "kinetic_energy": "Al 46%, O 38%, Ti 15%"}, {"frequency_cm-1": 436, "symmetry": "E (⊥ c)", "relative_intensity": 0, "raman_active": true, "kinetic_energy": "O 92%", "motion": "stretches Al–O"}, {"frequency_cm-1": 455, "symmetry": "A2", "relative_intensity": null, "raman_active": false, "kinetic_energy": "O 100%"}, {"frequency_cm-1": 467, "symmetry": "B2", "relative_intensity": null, "raman_active": true, "kinetic_energy": "O 92%", "motion": "stretches Al–O and Ti–O"}, {"frequency_cm-1": 469, "symmetry": "E (⊥ c)", "relative_intensity": 0, "raman_active": true, "kinetic_energy": "O 99%", "motion": "stretches Ti–O"}, {"frequency_cm-1": 476, "symmetry": "A1 (∥ c)", "relative_intensity": 8, "raman_active": true, "kinetic_energy": "Al 85%", "motion": "stretches Al–O"}, {"frequency_cm-1": 503, "symmetry": "E (⊥ c)", "relative_intensity": 27, "raman_active": true, "kinetic_energy": "O 87%", "motion": "stretches Al–O"}, {"frequency_cm-1": 510, "symmetry": "A1 (∥ c)", "relative_intensity": 0, "raman_active": true, "kinetic_energy": "O 97%"}, {"frequency_cm-1": 540, "symmetry": "E (⊥ c)", "relative_intensity": 16, "raman_active": true, "kinetic_energy": "O 75%"}, {"frequency_cm-1": 547, "symmetry": "B2", "relative_intensity": null, "raman_active": true, "kinetic_energy": "O 92%"}, {"frequency_cm-1": 562, "symmetry": "A1 (∥ c)", "relative_intensity": 0, "raman_active": true, "kinetic_energy": "O 97%", "motion": "stretches Ti–O and Al–O"}, {"frequency_cm-1": 594, "symmetry": "E (⊥ c)", "relative_intensity": 4, "raman_active": true, "kinetic_energy": "O 93%"}, {"frequency_cm-1": 633, "symmetry": "B2", "relative_intensity": null, "raman_active": true, "kinetic_energy": "O 99%"}, {"frequency_cm-1": 637, "symmetry": "A1 (∥ c)", "relative_intensity": 0, "raman_active": true, "kinetic_energy": "O 99%"}, {"frequency_cm-1": 698, "symmetry": "A1 (∥ c)", "relative_intensity": 1, "raman_active": true, "kinetic_energy": "O 100%", "motion": "stretches Al–O and Ti–O"}, {"frequency_cm-1": 725, "symmetry": "B2", "relative_intensity": null, "raman_active": true, "kinetic_energy": "O 68%, Ti 18%", "motion": "stretches Ti–O and Al–O"}, {"frequency_cm-1": 755, "symmetry": "B2", "relative_intensity": null, "raman_active": true, "kinetic_energy": "O 75%"}, {"frequency_cm-1": 804, "symmetry": "A1 (∥ c)", "relative_intensity": 0, "raman_active": true, "kinetic_energy": "O 100%"}, {"frequency_cm-1": 844, "symmetry": "B2", "relative_intensity": null, "raman_active": true, "kinetic_energy": "O 97%"}]}}, "structure": {"cell": {"a": 4.578, "c": 8.86}, "sites": [["Al", "2a", 0, 0, 0], ["Ti", "2a", 0, 0, 0.3308], ["Nb", "2a", 0, 0, 0.666], ["O", "4c", 0.1913, 0.1913, 0.1625], ["O", "4c", 0.1953, 0.1953, 0.8384], ["O", "4c", 0.2006, 0.2006, 0.4989]], "relaxed_in": "r²SCAN", "starting_structure": "a guess, made by putting other elements into a known structure and scaling its cell"}, "ground_state": {"method": "r²SCAN", "program": "dft", "energy_above_hull_meV_per_atom": 36, "magnetic_order": "none"}, "notes_on_the_results": {"notes": ["No line or strength counts as a value, since the structure is unstable.", "The Born charges, as means over directions and each element's atoms, are 3.62 for Al, 6.18 for Ti, 7.39 for Nb and −2.87 for O. A line's dipole needn't follow from the mean Born charges, since their principal values run from −5.10 to −1.33 for O.", "An imaginary frequency means that in r²SCAN the crystal would distort along that vibration. Moving the atoms along the vibration at 92i cm⁻¹ would lower the space group to Cm or Pc, or further, depending on how its components are combined."]}, "run_times": {"this_property": ["r²SCAN DFPT Γ-point phonons, permittivity and Born charges with their ground state (18 atoms, 72 k-points, further k-points of its own for the field's response): 56 s on 16 vCPUs (Intel Xeon)."]}}